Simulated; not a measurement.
{"property": "how strain changes a point defect's energies", "host": "zinc-blende GaAs", "formula": "GaAs", "defect": "P on a site of Ga", "symbol": "P_Ga", "method": "Plane-wave PAW DFT, in a supercell of 256 sites with one k-point away from Γ, Gaussian smearing of 0.01 eV and no symmetry, at 0 K and without vibrations, dispersion or spin–orbit coupling. Each charge starts from its own lowest site, structure and spin, which a search of many sites, rebonded shapes and random moves had found in r²SCAN and HSE06, without strain. Other low shapes or spins were tried again here, and any that came lower was taken. HSE06 relaxed the atoms to 0.005 eV/Å without strain, and to 0.01 at each strain of the series. DD-r²SCAN and r²SCAN each moved the atoms again, without strain. Each method has its own lattice and elastic constants, and its cutoff's middle is 390 eV in HSE06, 450 eV in DD-r²SCAN and 450 eV in r²SCAN. DD-r²SCAN is a dielectric-dependent global hybrid on r²SCAN, whose 8.6% of exact exchange is the inverse of r²SCAN's optical permittivity. G₀W₀ gives only the slope of the host's gap, on r²SCAN's orbitals and lattice and among 6×6×6 k-points, and warned that its gap or screening isn't converged. Each relaxed cell was searched for lower electronic states, with an open shell's net spin held. A strained one starts from the unstrained structure and magnetic order, so another form may come lower under strain. Dipoles come from the stress less the perfect supercell's, averaged over the defect's own symmetry. Charged formation energies have Kumagai and Oba's correction, with r²SCAN's static permittivity and its slope in the strain. Their dipoles take the band edge's own slope, in place of the program's estimated offset.", "known_error": "Against measurements, and as a share of their mean size, HSE06 missed the volumes of 12 dopants in Si, Ge, GaAs and diamond by 20% on average, the pressure shifts of 16 levels in Si, Ge, GaAs and InP by 19%, and the traceless dipoles of 6 defects in Si and diamond by 26%, with every clear sign right. Most of those levels' shifts are largely the band's own. No other host was checked, and so no oxide or nitride.", "definitions": "Strain and stress are positive in tension. The conventional cell's a lies along x and its b in the plane of x and y, and tensors are listed as xx, yy, zz, yz, xz and xy. The elastic dipole is minus the formation energy's slope in the strain, with the atoms' chemical potentials fixed. The relaxation volume is that energy's slope in the pressure, where 1 Å³ is 6.24 meV/GPa. It's the crystal's change of volume at a fixed number of sites. An atom's listed neighbours are only its nearest, and may leave out bonds that are over about a tenth longer. A charged defect's values depend on where its electrons go, and have the Fermi level tied to the valence band's top unless they name the conduction band. Where a strain splits either edge, dipoles and slopes take its mean, while the series takes the highest valence state and the lowest conduction one. Under biaxial strain the crystal is a film on the named plane with a free face, and under uniaxial stress a bar along the named direction with free sides, both by linear elasticity. Slopes are for the printed orientation under each equivalent plane or direction. The series takes at each sign the one that lowers the energy most, as if the defect could turn. Each charge is oriented and turned by itself, so the difference of two charges' printed slopes needn't be a level's.", "notes": ["At the charge 0: The search met a lower arrangement of the same atoms, as another defect or with the host rebuilt, so this one is only metastable."], "host_crystal": {"space_group": "F-43m", "a_b_c_Å": {"HSE06": [5.684, 5.684, 5.684], "DD-r²SCAN": [5.658, 5.658, 5.658], "r²SCAN": [5.668, 5.668, 5.668]}, "volume_per_atom_Å3": {"HSE06": 22.95, "DD-r²SCAN": 22.64, "r²SCAN": 22.76}, "bulk_modulus_GPa": {"HSE06": 72, "DD-r²SCAN": 75, "r²SCAN": 72}, "elastic_constants_in_HSE06_GPa": {"C11": 117, "C12": 50, "C44": 60}, "band_gap_eV": {"HSE06": 1.28, "DD-r²SCAN": 1.4, "r²SCAN": 0.96}, "gap_under_pressure_meV_per_GPa": {"HSE06": 117.0, "DD-r²SCAN": 113.9, "r²SCAN": 110.7, "G₀W₀": 123.9}, "dipole_to_add_per_unit_charge_for_the_conduction_band_in_HSE06_eV": [8.4, 8.4, 8.4, 0.0, 0.0, 0.0]}, "states": [{"charge": 2, "net_spin_μB": 0, "structure_in_HSE06": {"point_group_within_0.04_Å": "-43m", "in_words": "One P has 4 As at 2.38 Å, and lies on a site of Ga, which in the perfect crystal has 4 neighbours at a mean 2.46 Å.", "nearest_atoms_Å": ["P 0.00 0.00 0.00", "As -1.37 -1.37 -1.37", "As 1.37 1.37 -1.38", "As 1.37 -1.38 1.37", "As -1.38 1.38 1.37"]}, "Bader_charges_and_volumes_in_HSE06": "P -0.19 e and 21.2 Å³; the perfect host's As -0.82 e and 29.4 Å³; the perfect host's Ga +0.82 e and 16.5 Å³", "elastic_dipole_eV": {"HSE06": [0.3, 0.3, 0.3, 0.0, 0.0, 0.0], "DD-r²SCAN": [0.5, 0.5, 0.5, 0.0, 0.0, 0.0], "r²SCAN": [0.8, 0.8, 0.8, 0.0, 0.0, 0.0]}, "relaxation_volume_Å3": {"HSE06": 0.7, "DD-r²SCAN": 1.1, "r²SCAN": 1.7}, "relaxation_volume_with_the_Fermi_level_at_the_conduction_band_Å3": {"HSE06": 38.2, "DD-r²SCAN": 37.6, "r²SCAN": 37.1}, "slopes_of_the_formation_energy": {"meV_per_%_of_biaxial_strain": {"(0 0 1), (0 1 0), (1 0 0)": {"HSE06": -3, "DD-r²SCAN": -6, "r²SCAN": -9}}, "meV_per_%_of_strain_under_uniaxial_stress": {"[1 1 0], [1 -1 0], [1 0 -1], [0 1 1], [0 1 -1], [1 0 1]": {"HSE06": -2, "DD-r²SCAN": -3, "r²SCAN": -4}}}}, {"charge": 1, "net_spin_μB": 1, "structure_in_HSE06": {"point_group_within_0.04_Å": "-43m", "in_words": "One P has 4 As at 2.46 Å, and lies on a site of Ga, which in the perfect crystal has 4 neighbours at a mean 2.46 Å. The largest moments, in μB, are 0.13 on As, 0.13 on As, 0.13 on As and 0.13 on As.", "nearest_atoms_Å": ["P 0.00 0.00 0.00", "As 1.42 1.42 -1.42", "As 1.42 -1.42 1.42", "As -1.42 1.42 1.42", "As -1.42 -1.42 -1.42"]}, "Bader_charges_and_volumes_in_HSE06": "P -0.06 e and 21.8 Å³", "elastic_dipole_eV": {"HSE06": [1.2, 1.2, 1.2, 0.0, 0.0, 0.0], "DD-r²SCAN": [1.5, 1.5, 1.5, 0.0, 0.0, 0.0], "r²SCAN": [1.6, 1.6, 1.6, 0.0, 0.0, 0.0]}, "relaxation_volume_Å3": {"HSE06": 2.6, "DD-r²SCAN": 3.2, "r²SCAN": 3.6}, "relaxation_volume_with_the_Fermi_level_at_the_conduction_band_Å3": {"HSE06": 21.4, "DD-r²SCAN": 21.5, "r²SCAN": 21.4}, "slopes_of_the_formation_energy": {"meV_per_%_of_biaxial_strain": {"(0 0 1), (0 1 0), (1 0 0)": {"HSE06": -14, "DD-r²SCAN": -17, "r²SCAN": -19}}, "meV_per_%_of_strain_under_uniaxial_stress": {"[1 1 0], [1 -1 0], [1 0 -1], [0 1 1], [0 1 -1], [1 0 1]": {"HSE06": -7, "DD-r²SCAN": -8, "r²SCAN": -9}}}}, {"charge": 0, "net_spin_μB": 0, "structure_in_HSE06": {"point_group_within_0.04_Å": "3m", "in_words": "One P lies between the sites, with 3 As at 2.35 Å. A site of Ga, which in the perfect crystal has 4 neighbours at a mean 2.46 Å, is empty, with 1 As at 2.23 Å and 3 As at 2.45 Å from its middle.", "nearest_atoms_Å": ["P 0.38 0.38 0.39", "As -1.68 -1.68 -1.68", "As 1.04 1.04 -1.77", "As 1.04 -1.77 1.04", "As -1.77 1.04 1.04"]}, "Bader_charges_and_volumes_in_HSE06": "P -0.18 e and 20.7 Å³", "elastic_dipole_eV": {"HSE06": [-0.5, -0.5, -0.5, 2.7, 2.7, 2.7], "DD-r²SCAN": [0.0, 0.0, 0.0, 2.8, 2.8, 2.8], "r²SCAN": [0.1, 0.1, 0.1, 2.7, 2.7, 2.7]}, "relaxation_volume_Å3": {"HSE06": -1.0, "DD-r²SCAN": 0.0, "r²SCAN": 0.2}, "slopes_of_the_formation_energy": {"meV_per_%_of_biaxial_strain": {"(0 0 1), (0 1 0), (1 0 0)": {"HSE06": 5, "DD-r²SCAN": 0, "r²SCAN": -1}}, "meV_per_%_of_strain_under_uniaxial_stress": {"[1 1 0], [0 1 1], [1 0 1]": {"HSE06": -25, "DD-r²SCAN": -28, "r²SCAN": -28}, "[1 -1 0], [1 0 -1], [0 1 -1]": {"HSE06": 30, "DD-r²SCAN": 28, "r²SCAN": 26}}}}], "levels": [{"transition": "(+2/+1)", "above_the_valence_band_eV": {"HSE06": 0.7, "DD-r²SCAN": 0.65, "r²SCAN": 0.42}, "growth_of_its_distance_from_the_valence_band_meV_per_GPa": {"HSE06": 12, "DD-r²SCAN": 13, "r²SCAN": 12}, "growth_of_its_distance_from_the_conduction_band_meV_per_GPa": {"HSE06": 105, "DD-r²SCAN": 101, "r²SCAN": 99}}, {"transition": "(+1/0)", "above_the_valence_band_eV": {"HSE06": 0.91, "DD-r²SCAN": 0.92, "r²SCAN": 0.75}, "growth_of_its_distance_from_the_valence_band_meV_per_GPa": {"HSE06": -23, "DD-r²SCAN": -20, "r²SCAN": -21}, "growth_of_its_distance_from_the_conduction_band_meV_per_GPa": {"HSE06": 140, "DD-r²SCAN": 134, "r²SCAN": 132}}], "agreement_of_the_methods": "Each of the defect's volumes and slopes has 3 methods. Of the 14 that aren't close to zero, they differ on the sign of 1 (the volume of the charge 0), and their range is a median 12% of the largest size. They agree on the order of the charges' volumes.", "series_in_HSE06": {"hydrostatic_pressure": {"volume_change_%": [-1.5, 0.0, 1.5], "pressure_GPa": [1.12, 0.0, -1.04], "band_gap_eV": [1.413, 1.285, 1.158], "charge_+2": {"change_in_formation_energy_meV": [3, 0, -3], "the_same_at_the_conduction_band_meV": [259, 0, -256], "mean_distance_from_P_to_its_4_nearest_As_Å": [2.37, 2.381, 2.391]}, "charge_+1": {"change_in_formation_energy_meV": [17, 0, -17], "the_same_at_the_conduction_band_meV": [145, 0, -143], "mean_distance_from_P_to_its_4_nearest_As_Å": [2.446, 2.458, 2.47]}, "charge_0": {"change_in_formation_energy_meV": [-9, 0, 4], "mean_distance_from_P_to_its_3_nearest_As_Å": [2.341, 2.35, 2.359]}, "(+2/+1)_above_the_valence_band_eV": [0.718, 0.704, 0.691], "(+1/0)_above_the_valence_band_eV": [0.884, 0.91, 0.931]}, "biaxial_strain_on_(0 0 1)_unless_another_is_named": {"strain_%": [-2.0, -1.0, 0.0, 1.0, 2.0], "stress_GPa": [-2.67, -1.29, 0.0, 1.2, 2.32], "volume_change_per_unit_strain": 1.15, "band_gap_eV": [1.392, 1.342, 1.285, 1.114, 0.947], "rise_of_the_valence_top_beyond_its_mean_slope_meV": [82, 39, 0, 72, 141], "what_spin–orbit_coupling_would_add_to_that_rise_meV": [1, 1, 0, -29, -48], "charge_+2": {"change_in_formation_energy_meV": [161, 78, 0, 139, 266], "the_same_at_the_conduction_band_meV": [376, 193, 0, -203, -410], "mean_distance_from_P_to_its_4_nearest_As_Å": [2.364, 2.372, 2.381, 2.389, 2.397]}, "charge_+1": {"change_in_formation_energy_meV": [93, 48, 0, 56, 100], "the_same_at_the_conduction_band_meV": [200, 106, 0, -115, -237], "mean_distance_from_P_to_its_4_nearest_As_Å": [2.438, 2.448, 2.458, 2.468, 2.476]}, "charge_0": {"change_in_formation_energy_meV": [-27, -9, 0, 1, -5], "mean_distance_from_P_to_its_3_nearest_As_Å": [2.336, 2.343, 2.35, 2.357, 2.364]}, "(+2/+1)_above_the_valence_band_eV": [0.636, 0.674, 0.704, 0.621, 0.539], "(+1/0)_above_the_valence_band_eV": [0.79, 0.852, 0.91, 0.855, 0.805]}, "uniaxial_stress_along_[1 1 0]_unless_another_is_named": {"strain_%": [-1.0, 0.0, 1.0], "stress_GPa": [-1.25, 0.0, 1.19], "volume_change_per_unit_strain": 0.56, "band_gap_eV": [1.27, 1.285, 1.2], "rise_of_the_valence_top_beyond_its_mean_slope_meV": [59, 0, 34], "what_spin–orbit_coupling_would_add_to_that_rise_meV": [-24, 0, -7], "charge_+2": {"change_in_formation_energy_meV": [119, 0, 66], "the_same_at_the_conduction_band_meV": [90, 0, -103], "mean_distance_from_P_to_its_4_nearest_As_Å": [2.377, 2.381, 2.385]}, "charge_+1": {"change_in_formation_energy_meV": [56, 0, 15], "the_same_at_the_conduction_band_meV": [42, 0, -69], "mean_distance_from_P_to_its_4_nearest_As_Å": [2.454, 2.458, 2.463]}, "charge_0": {"direction": ["[1 -1 0]", null, "[1 1 0]"], "change_in_formation_energy_meV": [-32, 0, -28], "mean_distance_from_P_to_its_3_nearest_As_Å": [2.345, 2.35, 2.351]}, "(+2/+1)_above_the_valence_band_eV": [0.642, 0.704, 0.654], "(+1/0)_above_the_valence_band_eV": [0.822, 0.91, 0.867]}}, "run_times": ["HSE06 relaxation and search for lower states of the perfect supercell, in the DFT code (256 atoms): 90 s on one H200.", "HSE06 relaxation and search for lower states, in the DFT code, 3 runs (256 atoms): 91 to 140 s each on one H200.", "HSE06 relaxations and searches for lower states under strain of the perfect supercell, in the DFT code, 4 runs (256 atoms): 169 to 311 s each on one H200.", "HSE06 relaxations and searches for lower states under strain, in the DFT code, 3 runs (256 atoms): 656 to 683 s each on one H200.", "r²SCAN relaxation and search for lower states of the perfect supercell, in the DFT code (256 atoms): 281 s on 32 vCPUs (AMD EPYC).", "r²SCAN relaxation, in the DFT code, 2 runs (256 atoms): 391 to 422 s each on 32 vCPUs (AMD EPYC, Intel Xeon).", "r²SCAN relaxation, in the DFT code, 2 runs (256 atoms): 234 to 235 s each on 16 vCPUs (AMD EPYC).", "DD-r²SCAN relaxation and search for lower states of the perfect supercell, in the DFT code (256 atoms): 122 s on one H200.", "DD-r²SCAN relaxation and search for lower states, in the DFT code, 3 runs (256 atoms): 123 to 159 s each on one H200.", "r²SCAN relaxation and search for lower states, in the DFT code, 3 runs (256 atoms): 568 to 789 s each on 32 vCPUs (AMD EPYC, Intel Xeon)."]}